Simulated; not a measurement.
{"film": "amorphous InGaZnO₄", "defect": "one added F", "series": "Added F atoms in amorphous InGaZnO₄, from site to site", "method": "Plane-wave PAW DFT in our DFT code, at the one k-point (¼, ¼, ¼) and at the film's own fixed lattice. r²SCAN found the structures, with the middle of a smooth cutoff at 330 eV in the searches and then at 540 eV. HSE06, DD-PBE0 and HISS are single points at those structures, at 510 eV. DD-PBE0 has 1/ε∞ = 0.276 of exact exchange, by the film's calculated ε∞, and HISS is a double range-separated hybrid. An even number of electrons was relaxed without spin, and then tested for a lower magnetic state in r²SCAN, but not in the hybrids. \"HSE06, relaxed\" is no single point, but has each structure converged again in HSE06. At each charge DFT relaxed starting structures about the site. Where a first round of those gave a form of the wanted sort, with an even number of electrons, a learned potential proposed more. The lowest form of that sort was taken, which needn't be the lowest in the cell. Where hops were searched, it then settled, step by step, into any lower minimum that it reaches with its charge kept, either over less than 0.2 eV or, if that minimum is no hop away, by a way no higher than its lowest hop. The film wasn't annealed about it. Only the ion F⁻ was searched, between the film's atoms or in the place of an O that it pushes out. The first starts lay within about 3.5 Å of the chosen O, and were followed wherever they relaxed to. A hop moves the defect by over 1.5 Å, or changes which anions are bonded to each other. It keeps its charge all the way, and in r²SCAN has a barrier back of at least 0.15 eV. Ways on which the charge leaves for a band weren't aimed at, and don't count. A move of under 2.5 Å counts only if the ion both loses a metal and gains one. Changing places with an O was hardly searched. A hop may only cross the void that it's in, and leaving that can take several times as much, so the lowest doesn't show how mobile it is. A hop's barrier is r²SCAN's highest saddle over the start, with no zero-point energy or correction for images. Where it has several, those within 0.1 eV of that one were tested too, and some lower ones, as where its prefactor is large. Its rate adds the waiting time over any of them that lengthens the wait by a quarter or more in some method. An untested one may still be the slowest. A rate is along that one way, and counts no time in any minimum but the start. A hop's end may fall further. A single hop may be undone, so these aren't the activation energies of diffusion. Climbing-image nudged elastic bands (NEBs) ran towards the likeliest neighbouring minima. A saddle was sought at each hump, and any that converged was relaxed down both sides, until saddles, or NEBs with no hump, joined the two ends, or a few rounds had run. The lowest hops found are given, with each sort of end in turn. Rates are from harmonic transition-state theory with quantum modes and no thermal expansion, times Skodje and Truhlar's tunnelling factor for a parabolic barrier. A prefactor is one saddle's rate divided by exp(−barrier/kT), so it includes the zero-point energy, which the barrier leaves out. Every method's rate has r²SCAN's prefactor, in which any other mode within 15 cm⁻¹ of zero counts as 15. The modes are the whole cell's, at the lower cutoff. Structures and charges are r²SCAN's. A way that was still unjoined after a few rounds of NEBs was dropped, unless those put it under every joined hop, in which case more were run. In, Ga and Zn count as bonded to O, F or N within 2.65, 2.35 and 2.5 Å, and to Cl within 0.35 more. Two anions are bonded within 2.1 Å, or 2.3 with Cl. A metal's count of O leaves out an added O₂. Its bond to O is broken or made if it passes that length by 0.15 Å on both sides.", "film's_making": "The film is modelled by 8 cubic, periodic and stoichiometric cells of 168 atoms, with no surface and no hydrogen of their own. A learned potential cooled each from a melt, at 10 K/ps from 1,900 to 700 K, at no pressure. r²SCAN relaxed the cells to zero pressure, though a cube keeps a shear stress of about 1 GPa, and aged them: it put a vacancy (neutral, and +2) or a proton at each O, or a hydride beside each metal atom, relaxed, undid that and relaxed again, and kept any form that was over 0.04 eV lower with no O–O or metal–metal bond. A wider search can still find lower ones. A sputtered or ALD film isn't made so, and its structure may differ.", "known_errors": "At 14 sites of seven such defects in two compositions, r²SCAN's search was repeated with about twice the starts and paths. Two, of F and Cl in an O's place, found lower starts and hadn't ended. Of the others' 14 lowest barriers, eight stayed within 0.05 eV, and six fell, by 3 to 23%, so a lower hop is often missed. Converged again in cells four times as large, in r²SCAN at the lower cutoff, 13 barriers moved by 0.06 eV (root mean square; 4% of their mean), and one of them by about 20%. Another, which moves 26 atoms, didn't converge there. At the same structures, 94 r²SCAN barriers, none of them O₂'s, differed in VASP by 0.05 eV (root mean square; 4% of their mean), and the oxide ion's by 9%. Against the RPA at the same structures, 131 barriers of F, Cl, N₂ and the oxide ion differed by 8% in r²SCAN, 4% in HSE06, 5% in DD-PBE0 and 14% in HISS (root mean squares, over their mean of 1.3 eV). These defects' prefactors weren't tested, and nor was the harmonic approximation.", "lab_check": "We know of no measured barrier or rate that is surely this defect's, so these values are unchecked.", "cell": {"atoms": "In24 Ga24 Zn24 O96", "side_Å": 12.84, "film's_density_g/cm³": 5.84}, "site": "cell 5, site 152, an O that was chosen at random, apart from its cell's others", "charges": [{"charge": "−1", "start": {"it_is": "a fluoride ion", "its_anions": [{"atom": "F", "its_metals_(and_how_many_O_each_has)": "Ga at 2.06 Å (4 O), Ga at 2.23 Å (4 O), In at 2.24 Å (6 O), In at 2.61 Å (6 O)", "Bader_charge_e": -0.81}]}, "search": "21 relaxations at neighbouring places, 23 NEBs and 26 saddles, some of which may be the same", "hops": [{"hop": "F moves to another place", "its_move_Å": 2.72, "its_metals": {"kept": "In", "lost": "InGa2", "gained": "In2"}, "saddles_on_the_way": 1, "film's_change": {"furthest_move": "F by 2.72 Å", "move_over_0.5_Å": "1 F, 6 O, 2 Ga, 1 Zn and 1 In", "bonds_broken": "3 In–O, 1 Ga–O and 1 Zn–O", "bonds_made": "2 In–O, 2 Ga–O and 1 Zn–O"}, "saddle": {"its_unstable_mode_moves_most": "F", "its_anions": [{"atom": "F", "its_metals_(and_how_many_O_each_has)": "In at 2.09 Å (5 O), In at 2.40 Å (5 O), In at 2.51 Å (6 O)", "Bader_charge_e": -0.81}], "atoms_within_3.5_Å_of_the_moving_F_xyz": "F 0.00 0.00 0.00; In 1.51 -1.06 0.98; O -1.34 0.49 -1.88; In -0.62 -1.55 -1.73; O 0.92 2.29 0.23; In 0.64 1.46 -1.93; O 0.50 -2.50 -0.26; Ga -0.73 2.38 0.99; O 0.07 -1.01 2.51; In -2.91 0.05 -0.17; O 1.22 -0.85 -2.63; O -2.36 -1.89 -0.63; O -2.42 1.99 0.30; O 2.27 0.61 2.26; O 3.22 -0.51 -0.53; O -0.95 1.79 2.69; Ga -1.58 -1.73 2.58", "imaginary_wavenumber_cm⁻¹": 96}, "end": {"it_is": "a fluoride ion", "its_anions": [{"atom": "F", "its_metals_(and_how_many_O_each_has)": "In at 2.07 Å (5 O), In at 2.10 Å (5 O), In at 2.36 Å (5 O)", "Bader_charge_e": -0.79}]}, "end_over_the_start_eV": {"r²SCAN": 0.7, "HSE06": 0.66, "DD-PBE0": 0.64, "HISS": 0.6, "HSE06, relaxed": 0.67}, "barrier_eV": {"r²SCAN": 0.87, "HSE06": 0.86, "DD-PBE0": 0.86, "HISS": 0.9, "HSE06, relaxed": 0.87}, "barrier's_range_across_methods": {"eV": 0.04, "percent_of_their_mean": 5}, "zero-point_change_eV": 0.0, "rates": {"100 °C": {"prefactor_THz": 1.7, "log10_of_the_rate_per_second": {"r²SCAN": 0.5, "HSE06": 0.6, "DD-PBE0": 0.6, "HISS": 0.0, "HSE06, relaxed": 0.5}, "range_in_decades": 0.6}, "250 °C": {"prefactor_THz": 1.7, "log10_of_the_rate_per_second": {"r²SCAN": 3.9, "HSE06": 3.9, "DD-PBE0": 3.9, "HISS": 3.5, "HSE06, relaxed": 3.8}, "range_in_decades": 0.4}, "400 °C": {"prefactor_THz": 1.7, "log10_of_the_rate_per_second": {"r²SCAN": 5.7, "HSE06": 5.8, "DD-PBE0": 5.8, "HISS": 5.5, "HSE06, relaxed": 5.7}, "range_in_decades": 0.3}}}, {"hop": "F moves to another place", "its_move_Å": 3.76, "its_metals": {"kept": "none", "lost": "In2Ga2", "gained": "GaZn"}, "saddles_on_the_way": 1, "film's_change": {"furthest_move": "F by 3.76 Å", "move_over_0.5_Å": "1 F, 3 O, 1 Ga and 1 Zn", "bonds_broken": "1 In–O and 1 Ga–O", "bonds_made": "2 In–O, 1 Ga–O and 1 Zn–O"}, "saddle": {"its_unstable_mode_moves_most": "F", "its_anions": [{"atom": "F", "its_metals_(and_how_many_O_each_has)": "Ga at 1.93 Å (4 O), In at 2.40 Å (5 O), In at 2.52 Å (5 O)", "Bader_charge_e": -0.82}], "atoms_within_3.5_Å_of_the_moving_F_xyz": "F 0.00 0.00 0.00; Ga 0.00 0.23 1.92; O -1.39 0.20 -1.93; In 0.79 0.39 -2.23; O 2.28 -0.15 -0.91; O -1.74 1.02 1.42; In -1.54 1.89 -0.65; Ga -1.86 -1.36 -1.10; O 0.21 -1.69 2.01; O 1.56 1.20 1.83; O -2.35 -1.82 0.60; O 0.31 2.42 -2.23; Zn 1.45 -2.83 1.09; In 3.11 1.29 0.40", "imaginary_wavenumber_cm⁻¹": 107}, "end": {"it_is": "a fluoride ion", "its_anions": [{"atom": "F", "its_metals_(and_how_many_O_each_has)": "Ga at 1.96 Å (4 O), Zn at 2.14 Å (4 O)", "Bader_charge_e": -0.82}]}, "end_over_the_start_eV": {"r²SCAN": 0.32, "HSE06": 0.29, "DD-PBE0": 0.29, "HISS": 0.32, "HSE06, relaxed": 0.29}, "barrier_eV": {"r²SCAN": 1.2, "HSE06": 1.22, "DD-PBE0": 1.23, "HISS": 1.3, "HSE06, relaxed": 1.21}, "barrier's_range_across_methods": {"eV": 0.1, "percent_of_their_mean": 8}, "zero-point_change_eV": 0.0, "rates": {"100 °C": {"prefactor_THz": 2.2, "log10_of_the_rate_per_second": {"r²SCAN": -3.9, "HSE06": -4.1, "DD-PBE0": -4.2, "HISS": -5.2, "HSE06, relaxed": -4.0}, "range_in_decades": 1.4}, "250 °C": {"prefactor_THz": 2.2, "log10_of_the_rate_per_second": {"r²SCAN": 0.8, "HSE06": 0.6, "DD-PBE0": 0.5, "HISS": -0.2, "HSE06, relaxed": 0.7}, "range_in_decades": 1.0}, "400 °C": {"prefactor_THz": 2.2, "log10_of_the_rate_per_second": {"r²SCAN": 3.4, "HSE06": 3.2, "DD-PBE0": 3.2, "HISS": 2.6, "HSE06, relaxed": 3.3}, "range_in_decades": 0.8}}}], "barriers_of_the_other_hops_that_were_found,_in_r²SCAN_at_the_lower_cutoff_eV": [1.28, 1.61, 1.75, 2.12], "notes": ["r²SCAN's search also met a minimum 0.37 eV under the start, with the defect 4.8 Å away and 6 of the atoms moved by over 0.5 Å."]}], "note_on_the_runs": "A run of rough relaxations has up to four, with the time of all and the steps of the longest.", "run_times": ["rough r²SCAN relaxations of a search, in our DFT code, 6 runs (169 atoms): 177 to 747 s each on 4 vCPUs (AMD EPYC, Intel Xeon).", "rough r²SCAN bands, with their saddles and descents, in our DFT code, 23 runs (169 atoms): 285 to 5,749 s each on 4 vCPUs (AMD EPYC, AMD EPYC 9755, Intel Xeon).", "r²SCAN saddle search and single point, in our DFT code, 2 runs (169 atoms): 387 to 430 s each on 8 vCPUs (AMD EPYC 9755, Intel Xeon).", "single points in HSE06, DD-PBE0, HISS, with the search for lower states, in our DFT code, 4 runs (169 atoms): 39 to 45 s each on one H100.", "HSE06 saddle search and single point, in our DFT code, 2 runs (169 atoms): 30 s each on one H100.", "r²SCAN relaxation and single point, in our DFT code, 2 runs (169 atoms): 227 to 303 s each on 8 vCPUs (AMD EPYC 9755).", "HSE06 relaxation and single point, in our DFT code, 2 runs (169 atoms): 23 s each on one H100.", "the whole cell's rough r²SCAN force constants, by finite differences, in our DFT code, 3 runs (169 atoms): 198 to 229 s each on one H100."]}